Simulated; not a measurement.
{"material": "F-43m CdS(100) on Pnma Sb₂S₃(100)", "family": "junctions of semiconductors and insulators", "design": {"substrate": "Sb2S3", "film": "CdS F-43m", "fit": 1}, "method": "One abrupt interface between two stoichiometric slabs in vacuum, at 0 K, with the film strained to the substrate. Indices are on the axes of each space group's standard setting. Each crystal was relaxed beforehand in r²SCAN+rVV10 in VASP. The learned potential PET-MAD ranked its faces and endings, and with D3 chose the arrangement, and but for magnetic metals and some other magnets set the film's thinning and inner displacements and each slab's far face, which DFT holds as they are. r²SCAN+rVV10 in our DFT code (PAW, 480 eV, dipole correction) relaxed up to 6 Å on each side of the interface, and the same atoms of each slab alone, for up to three pairs of endings. The values are those of the pair with the highest work of separation less the cost of its two cuts, which is the potential's less what the bare slabs gain in DFT. Band edges are those of the unstrained bulk crystals in HSE06, plus any spin–orbit shift from r²SCAN in VASP, lined up by the atoms' potentials in each slab's middle, and followed to the interface along any field there.", "check_against_measurements": {"summary": "The valence offsets were compared with published measurements on 103 pairs, whatever face was measured, and the conduction offsets on 40, many of them derived from measured gaps. They were 0.91 and 0.93 eV off (root mean square). Half of the valence offsets were within 0.38 eV, but 19 missed by over 1 eV, and the worst by 3.9 eV. Sorted afterwards, those with a face that is said to be made neutral by a partly filled plane, or with a warning of a field, did no better than predicting no change, and those with a gap of over 6 eV were about 1.2 eV off. The work and the dipole are unchecked. About a fifth of the library was added after this comparison: most of its magnets, ordered alloys and semimetals, every crystal of over 24 atoms, and those with Pr, Nd or a noble gas.", "properties": {"valence offset": {"bar": "missed, with a mean error in a change of 0.92 eV, against a bar of 0.35 and 1.76 for predicting no change", "least_change_taken_as_resolved": "0.95 eV"}, "conduction offset": {"bar": "missed, with a mean error in a change of 0.70 eV, against a bar of 0.35 and 1.42 for predicting no change", "least_change_taken_as_resolved": "0.95 eV"}}}, "known_limit": "Our DFT code often warns that a k-mesh, which is shifted off Γ, lacks the crystal's symmetry. For 107 bulk crystals with that warning, the HSE06 gaps were within 0.1 eV of VASP's. Its effect on the slabs is untested.", "warnings": ["Nothing tests how far the two crystals would react in time, or whether this interface could be grown. Other faces, endings or oxygen contents can give very different values."], "caution": "Some of these results are doubtful; see the notes after them.", "substrate": {"formula": "Sb2S3", "space_group": "Pnma", "lattice_lengths_A": [11.443, 3.839, 11.22], "face": "(100)", "cells_in_the_ending": 1, "outer_planes_before_relaxing": "S, SbS at 0.8 Å, SbS at 1.9 Å, SbS at 2.8 Å", "on_the_relaxed_bare_face": "each element's outermost atom lies at a depth of 0.0 Å for S and 0.7 Å for Sb", "hse06_gap_eV": 1.78, "r2scan_rvv10_gap_without_spin_orbit_coupling_eV": 1.47, "spin_orbit_coupling_included": true, "bare_ionisation_energy_eV": 5.79, "bare_electron_affinity_eV": 4.0}, "film": {"formula": "CdS", "space_group": "F-43m", "lattice_lengths_A": [5.862, 5.862, 5.862], "face": "(100)", "cells_in_the_ending": 2, "outer_planes_before_relaxing": "Cd, S₂ at 1.5 Å, Cd₂ at 2.9 Å", "on_the_relaxed_bare_face": "each element's outermost atom lies at a depth of 0.0 Å for Cd and 0.3 Å for S", "note": "The lattice lengths are the unstrained crystal's, and the bare levels the strained film's.", "hse06_gap_eV": 2.11, "r2scan_rvv10_gap_without_spin_orbit_coupling_eV": 1.5, "spin_orbit_coupling_included": true, "bare_ionisation_energy_eV": 6.07, "bare_electron_affinity_eV": 3.96}, "fit": "8 cells of CdS(100) on 3 of Sb₂S₃(100), with [001] along [001], in 129.2 Å² and 248 atoms; the film is strained by −1.8% and −4.3% in the plane and +4.6% along its normal", "values": {"valence_offset_eV": 0.15, "conduction_offset_eV": 0.47, "work_of_separation_J_per_m2": 0.31, "shortest_distance_across_A": 2.68, "interface_dipole_eV": 0.42, "alignment": "between types I and II, as the two valence edges are nearly level"}, "standard_errors": {}, "definitions": {"valence_offset_eV": "The film's valence edge less the substrate's.", "conduction_offset_eV": "The film's conduction edge less the substrate's.", "work_of_separation_J_per_m2": "The energy to part the interface into two relaxed slabs, with the film still strained.", "shortest_distance_across_A": "The shortest distance between an atom of the substrate and one of the film.", "interface_dipole_eV": "How far joining raises the film's levels against the substrate's, from where a common vacuum level puts them."}, "search": ["the learned potential PET-MAD, with D3's dispersion, relaxed 32 placings of 2 pairs of endings, and has a work of separation of 0.32 J/m² for this one", "Sb₂S₃ ends, before relaxing and in one cell of its face, in S, SbS at 0.8 Å, SbS at 1.9 Å, SbS at 2.8 Å", "CdS(100) is made neutral by a partly filled outer plane, and ends, before relaxing and in 2 cells of its face, in Cd, S₂ at 1.5 Å, Cd₂ at 2.9 Å"], "other_endings": ["in the same DFT with CdS ending in S, Cd₂ at 1.5 Å, S₂ at 2.9 Å, which ranks 0.20 J/m² behind: valence offset −0.39 eV, conduction offset −0.07 eV, dipole +0.17 eV and work of separation 0.36 J/m², with a bare ionisation energy of 6.35 eV for CdS and S–Sb nearest across (its joined cell's furthest atom, of S, moved 2.00 Å; less sure, for a rearranged joined cell and a rearranged bare slab)"], "bonding": "shortest distance across 2.68 Å (Cd–S, the film's atom first); contacts within 1.17 times their covalent radii and 0.7 Å of both atoms' shortest: Cd–S 2.3 per nm² at 2.68–2.85 Å", "structure": {"cell_A": [[0.0, 11.22, 0.0], [-11.517, 0.0, 0.0], [0.0, 0.0, 60.48]], "symbols": "S Sb S S Sb Sb S S Sb S S Sb S S Sb Sb S S Sb S S Sb S S Sb Sb S S Sb S S Sb S S Sb Sb S S Sb S S Sb S S Sb Sb S S Sb S S Sb S S Sb Sb S S Sb S S Sb S S Sb Sb S S Sb S S Sb S S Sb Sb S S Sb S S Sb S S Sb Sb S S Sb S S Sb S S Sb Sb S S Sb S S Sb S S Sb Sb S S Sb S S Sb S S Sb Sb S S Sb S Cd S S Cd Cd S S Cd Cd S S Cd Cd S S Cd Cd S S Cd Cd S S Cd Cd S S Cd Cd S S Cd Cd S S Cd Cd S S Cd Cd S S Cd Cd S S Cd Cd S S Cd Cd S S Cd Cd S S Cd Cd S S Cd Cd S S Cd Cd S S Cd Cd S S Cd Cd S S Cd Cd S S Cd Cd S S Cd Cd S S Cd Cd S S Cd Cd S S Cd Cd S S Cd Cd S S Cd Cd S S Cd Cd S S Cd Cd S S Cd Cd S S Cd Cd S S Cd", "substrate_atoms": 120, "positions_from_the_learned_potential_A": [[-6.73, 2.08, 7.15], [-4.81, 0.43, 7.84], [-4.81, 4.95, 7.89], [-6.72, 9.77, 8.96], [-6.73, 3.83, 9.07], [-4.8, 7.6, 9.82], [-4.8, 1.31, 10.11], [-6.72, 6.25, 10.86], [-6.73, 10.8, 11.2], [-4.8, 9.02, 11.87], [-6.72, 3.47, 12.88], [-4.8, 5.22, 13.53], [-4.8, 0.68, 13.8], [-6.72, 6.98, 14.65], [-6.72, 1.95, 14.89], [-4.8, 9.27, 15.55], [-4.8, 4.24, 15.79], [-6.72, 10.54, 16.64], [-6.72, 6.0, 16.92], [-4.8, 7.75, 17.57], [-6.72, 2.14, 18.6], [-4.8, 0.39, 19.25], [-4.8, 4.93, 19.52], [-6.72, 9.85, 20.37], [-6.72, 3.66, 20.62], [-4.8, 7.56, 21.27], [-4.8, 1.37, 21.52], [-6.72, 6.29, 22.36], [-6.72, 10.83, 22.64], [-4.8, 9.08, 23.29], [-6.75, 3.42, 24.38], [-4.8, 5.21, 24.99], [-4.84, 0.72, 25.29], [-6.73, 6.95, 26.14], [-6.73, 1.99, 26.43], [-4.8, 9.55, 26.78], [-4.82, 4.22, 27.28], [-6.64, 10.5, 28.21], [-6.68, 6.01, 28.42], [-4.67, 7.73, 28.72], [-2.89, 2.08, 7.15], [-0.97, 0.43, 7.84], [-0.97, 4.95, 7.89], [-2.88, 9.77, 8.96], [-2.89, 3.83, 9.07], [-0.96, 7.6, 9.82], [-0.96, 1.31, 10.11], [-2.88, 6.25, 10.86], [-2.89, 10.8, 11.2], [-0.97, 9.02, 11.87], [-2.88, 3.47, 12.88], [-0.96, 5.22, 13.53], [-0.96, 0.68, 13.8], [-2.88, 6.98, 14.65], [-2.88, 1.95, 14.89], [-0.96, 9.27, 15.55], [-0.96, 4.24, 15.79], [-2.88, 10.54, 16.64], [-2.88, 6.0, 16.92], [-0.96, 7.75, 17.57], [-2.88, 2.14, 18.6], [-0.96, 0.39, 19.25], [-0.96, 4.93, 19.52], [-2.88, 9.85, 20.37], [-2.88, 3.66, 20.62], [-0.96, 7.56, 21.27], [-0.96, 1.37, 21.52], [-2.88, 6.29, 22.36], [-2.88, 10.83, 22.64], [-0.96, 9.08, 23.29], [-2.93, 3.44, 24.32], [-0.95, 5.22, 24.93], [-0.92, 0.76, 25.29], [-2.83, 6.89, 25.94], [-2.84, 2.0, 26.38], [-0.98, 9.4, 26.91], [-0.93, 4.14, 27.17], [-2.9, 10.59, 28.04], [-2.83, 6.02, 28.27], [-1.04, 7.8, 28.85], [-10.57, 2.08, 7.15], [-8.65, 0.43, 7.84], [-8.65, 4.95, 7.89], [-10.56, 9.77, 8.96], [-10.56, 3.83, 9.07], [-8.64, 7.6, 9.82], [-8.64, 1.31, 10.11], [-10.56, 6.25, 10.86], [-10.57, 10.8, 11.2], [-8.64, 9.02, 11.87], [-10.56, 3.47, 12.88], [-8.64, 5.22, 13.53], [-8.64, 0.68, 13.8], [-10.56, 6.98, 14.65], [-10.56, 1.95, 14.89], [-8.64, 9.27, 15.55], [-8.64, 4.24, 15.79], [-10.56, 10.54, 16.64], [-10.56, 6.0, 16.92], [-8.64, 7.75, 17.57], [-10.56, 2.14, 18.6], [-8.64, 0.39, 19.25], [-8.64, 4.93, 19.52], [-10.56, 9.85, 20.37], [-10.56, 3.66, 20.62], [-8.64, 7.56, 21.27], [-8.64, 1.37, 21.52], [-10.56, 6.29, 22.36], [-10.56, 10.83, 22.64], [-8.64, 9.08, 23.29], [-10.46, 3.43, 24.32], [-8.61, 5.25, 25.03], [-8.61, 0.63, 25.39], [-10.58, 6.93, 26.07], [-10.55, 2.07, 26.37], [-8.61, 9.44, 27.03], [-8.63, 4.27, 27.32], [-10.61, 10.51, 28.25], [-10.58, 6.09, 28.38], [-8.68, 7.72, 29.0], [-1.53, 0.68, 53.33], [-8.93, 7.92, 53.08], [-11.4, 10.27, 53.09], [-10.17, 6.29, 51.55], [-1.53, 9.1, 51.51], [-0.09, 7.68, 49.98], [-8.72, 10.52, 49.99], [-1.53, 6.29, 48.47], [-10.17, 9.1, 48.47], [-8.73, 7.7, 46.93], [-0.09, 10.5, 46.93], [-10.17, 0.68, 45.4], [-1.53, 9.1, 45.4], [-0.09, 7.7, 43.87], [-8.73, 10.5, 43.87], [-1.53, 0.68, 42.33], [-10.17, 9.1, 42.33], [-8.73, 7.7, 40.8], [-0.09, 10.5, 40.8], [-10.17, 6.29, 39.27], [-1.53, 9.1, 39.27], [-0.09, 7.7, 37.74], [-8.73, 10.5, 37.74], [-1.53, 0.68, 36.2], [-10.17, 9.1, 36.2], [-8.65, 7.78, 34.74], [-0.13, 10.46, 34.71], [-10.3, 0.65, 33.15], [-1.51, 9.02, 33.12], [-0.01, 7.53, 31.76], [-8.58, 10.89, 31.6], [-10.17, 9.28, 30.74], [-1.53, 6.29, 53.33], [-8.93, 2.31, 53.08], [-11.4, 4.66, 53.09], [-10.17, 0.68, 51.55], [-1.53, 3.49, 51.51], [-0.09, 2.07, 49.98], [-8.72, 4.91, 49.99], [-1.53, 0.68, 48.47], [-10.17, 3.49, 48.47], [-8.73, 2.09, 46.93], [-0.09, 4.89, 46.93], [-10.17, 6.29, 45.4], [-1.53, 3.49, 45.4], [-0.09, 2.09, 43.87], [-8.73, 4.89, 43.87], [-1.53, 6.29, 42.33], [-10.17, 3.49, 42.33], [-8.73, 2.09, 40.8], [-0.09, 4.89, 40.8], [-10.17, 0.68, 39.27], [-1.53, 3.49, 39.27], [-0.09, 2.09, 37.74], [-8.73, 4.89, 37.74], [-1.53, 6.29, 36.2], [-10.17, 3.49, 36.2], [-8.78, 2.06, 34.67], [-0.01, 4.93, 34.67], [-9.92, 6.31, 33.18], [-1.51, 3.6, 33.14], [-0.43, 1.89, 31.55], [-8.48, 4.96, 31.5], [-10.2, 3.4, 31.28], [-7.29, 0.68, 53.33], [-3.18, 7.92, 53.08], [-5.64, 10.27, 53.09], [-4.41, 6.29, 51.55], [-7.28, 9.1, 51.51], [-5.85, 7.68, 49.98], [-2.96, 10.52, 49.99], [-7.29, 6.29, 48.47], [-4.41, 9.1, 48.47], [-2.97, 7.7, 46.93], [-5.85, 10.5, 46.93], [-4.41, 0.68, 45.4], [-7.29, 9.1, 45.4], [-5.85, 7.7, 43.87], [-2.97, 10.5, 43.87], [-7.29, 0.68, 42.33], [-4.41, 9.1, 42.33], [-2.97, 7.7, 40.8], [-5.85, 10.5, 40.8], [-4.41, 6.29, 39.27], [-7.29, 9.1, 39.27], [-5.85, 7.7, 37.74], [-2.97, 10.5, 37.74], [-7.29, 0.68, 36.2], [-4.41, 9.1, 36.2], [-2.98, 7.68, 34.7], [-5.81, 10.54, 34.7], [-4.32, 0.63, 33.12], [-7.39, 9.3, 33.13], [-6.22, 7.5, 31.8], [-2.8, 10.56, 31.6], [-4.48, 8.98, 31.05], [-7.29, 6.29, 53.33], [-3.18, 2.31, 53.08], [-5.64, 4.66, 53.09], [-4.41, 0.68, 51.55], [-7.28, 3.49, 51.51], [-5.85, 2.07, 49.98], [-2.96, 4.91, 49.99], [-7.29, 0.68, 48.47], [-4.41, 3.49, 48.47], [-2.97, 2.09, 46.93], [-5.85, 4.89, 46.93], [-4.41, 6.29, 45.4], [-7.29, 3.49, 45.4], [-5.85, 2.09, 43.87], [-2.97, 4.89, 43.87], [-7.29, 6.29, 42.33], [-4.41, 3.49, 42.33], [-2.97, 2.09, 40.8], [-5.85, 4.89, 40.8], [-4.41, 0.68, 39.27], [-7.29, 3.49, 39.27], [-5.85, 2.09, 37.74], [-2.97, 4.89, 37.74], [-7.29, 6.29, 36.2], [-4.41, 3.49, 36.2], [-2.94, 2.14, 34.66], [-5.91, 4.79, 34.67], [-4.53, 6.35, 33.24], [-7.26, 3.31, 33.08], [-5.93, 1.83, 31.48], [-2.81, 5.25, 31.59], [-4.36, 3.52, 31.31]], "relaxed_positions_A": [[-6.73, 2.08, 7.15], [-4.81, 0.43, 7.84], [-4.81, 4.95, 7.89], [-6.72, 9.77, 8.96], [-6.73, 3.83, 9.07], [-4.8, 7.6, 9.82], [-4.8, 1.31, 10.11], [-6.72, 6.25, 10.86], [-6.73, 10.8, 11.2], [-4.8, 9.02, 11.87], [-6.72, 3.47, 12.88], [-4.8, 5.22, 13.53], [-4.8, 0.68, 13.8], [-6.72, 6.98, 14.65], [-6.72, 1.95, 14.89], [-4.8, 9.27, 15.55], [-4.8, 4.24, 15.79], [-6.72, 10.54, 16.64], [-6.72, 6.0, 16.92], [-4.8, 7.75, 17.57], [-6.72, 2.14, 18.6], [-4.8, 0.39, 19.25], [-4.8, 4.93, 19.52], [-6.72, 9.85, 20.37], [-6.72, 3.66, 20.62], [-4.8, 7.56, 21.27], [-4.8, 1.37, 21.52], [-6.72, 6.29, 22.36], [-6.72, 10.83, 22.64], [-4.8, 9.08, 23.29], [-6.76, 3.43, 24.37], [-4.8, 5.2, 24.99], [-4.83, 0.72, 25.27], [-6.73, 6.94, 26.17], [-6.73, 1.98, 26.4], [-4.81, 9.49, 26.81], [-4.83, 4.19, 27.25], [-6.65, 10.5, 28.2], [-6.7, 6.01, 28.46], [-4.68, 7.76, 28.75], [-2.89, 2.08, 7.15], [-0.97, 0.43, 7.84], [-0.97, 4.95, 7.89], [-2.88, 9.77, 8.96], [-2.89, 3.83, 9.07], [-0.96, 7.6, 9.82], [-0.96, 1.31, 10.11], [-2.88, 6.25, 10.86], [-2.89, 10.8, 11.2], [-0.97, 9.02, 11.87], [-2.88, 3.47, 12.88], [-0.96, 5.22, 13.53], [-0.96, 0.68, 13.8], [-2.88, 6.98, 14.65], [-2.88, 1.95, 14.89], [-0.96, 9.27, 15.55], [-0.96, 4.24, 15.79], [-2.88, 10.54, 16.64], [-2.88, 6.0, 16.92], [-0.96, 7.75, 17.57], [-2.88, 2.14, 18.6], [-0.96, 0.39, 19.25], [-0.96, 4.93, 19.52], [-2.88, 9.85, 20.37], [-2.88, 3.66, 20.62], [-0.96, 7.56, 21.27], [-0.96, 1.37, 21.52], [-2.88, 6.29, 22.36], [-2.88, 10.83, 22.64], [-0.96, 9.08, 23.29], [-2.91, 3.45, 24.31], [-0.96, 5.22, 24.95], [-0.93, 0.73, 25.26], [-2.85, 6.9, 25.95], [-2.86, 1.98, 26.37], [-0.97, 9.38, 26.89], [-0.93, 4.16, 27.18], [-2.9, 10.59, 28.01], [-2.83, 6.04, 28.29], [-1.05, 7.82, 28.86], [-10.57, 2.08, 7.15], [-8.65, 0.43, 7.84], [-8.65, 4.95, 7.89], [-10.56, 9.77, 8.96], [-10.56, 3.83, 9.07], [-8.64, 7.6, 9.82], [-8.64, 1.31, 10.11], [-10.56, 6.25, 10.86], [-10.57, 10.8, 11.2], [-8.64, 9.02, 11.87], [-10.56, 3.47, 12.88], [-8.64, 5.22, 13.53], [-8.64, 0.68, 13.8], [-10.56, 6.98, 14.65], [-10.56, 1.95, 14.89], [-8.64, 9.27, 15.55], [-8.64, 4.24, 15.79], [-10.56, 10.54, 16.64], [-10.56, 6.0, 16.92], [-8.64, 7.75, 17.57], [-10.56, 2.14, 18.6], [-8.64, 0.39, 19.25], [-8.64, 4.93, 19.52], [-10.56, 9.85, 20.37], [-10.56, 3.66, 20.62], [-8.64, 7.56, 21.27], [-8.64, 1.37, 21.52], [-10.56, 6.29, 22.36], [-10.56, 10.83, 22.64], [-8.64, 9.08, 23.29], [-10.47, 3.44, 24.32], [-8.61, 5.26, 25.04], [-8.63, 0.62, 25.35], [-10.58, 6.94, 26.1], [-10.56, 2.03, 26.35], [-8.61, 9.41, 27.04], [-8.64, 4.28, 27.32], [-10.59, 10.5, 28.25], [-10.59, 6.1, 28.41], [-8.66, 7.73, 29.02], [-1.52, 0.69, 53.33], [-8.93, 7.93, 53.09], [-11.39, 10.28, 53.09], [-10.16, 6.3, 51.55], [-1.52, 9.1, 51.51], [-0.08, 7.69, 49.99], [-8.72, 10.52, 49.99], [-1.52, 6.3, 48.47], [-10.16, 9.11, 48.47], [-8.72, 7.7, 46.93], [-0.08, 10.51, 46.93], [-10.16, 0.69, 45.4], [-1.52, 9.11, 45.4], [-0.08, 7.7, 43.87], [-8.72, 10.51, 43.87], [-1.52, 0.69, 42.33], [-10.16, 9.11, 42.33], [-8.72, 7.7, 40.8], [-0.08, 10.51, 40.8], [-10.16, 6.3, 39.27], [-1.52, 9.11, 39.27], [-0.08, 7.7, 37.74], [-8.72, 10.51, 37.74], [-1.52, 0.69, 36.2], [-10.16, 9.11, 36.2], [-8.65, 7.79, 34.73], [-0.13, 10.46, 34.7], [-10.31, 0.67, 33.15], [-1.5, 9.01, 33.12], [-0.02, 7.51, 31.74], [-8.59, 10.91, 31.58], [-10.18, 9.28, 30.79], [-1.52, 6.3, 53.33], [-8.93, 2.32, 53.09], [-11.39, 4.67, 53.09], [-10.16, 0.69, 51.55], [-1.52, 3.49, 51.51], [-0.08, 2.08, 49.99], [-8.72, 4.91, 49.99], [-1.52, 0.69, 48.47], [-10.16, 3.5, 48.47], [-8.72, 2.09, 46.93], [-0.08, 4.9, 46.93], [-10.16, 6.3, 45.4], [-1.52, 3.5, 45.4], [-0.08, 2.09, 43.87], [-8.72, 4.9, 43.87], [-1.52, 6.3, 42.33], [-10.16, 3.5, 42.33], [-8.72, 2.09, 40.8], [-0.08, 4.9, 40.8], [-10.16, 0.69, 39.27], [-1.52, 3.5, 39.27], [-0.08, 2.09, 37.74], [-8.72, 4.9, 37.74], [-1.52, 6.3, 36.2], [-10.16, 3.5, 36.2], [-8.78, 2.07, 34.65], [-0.01, 4.94, 34.65], [-9.91, 6.29, 33.19], [-1.5, 3.6, 33.14], [-0.43, 1.9, 31.53], [-8.46, 4.97, 31.48], [-10.18, 3.4, 31.25], [-7.28, 0.69, 53.33], [-3.17, 7.93, 53.09], [-5.63, 10.28, 53.09], [-4.4, 6.3, 51.55], [-7.28, 9.1, 51.51], [-5.84, 7.69, 49.99], [-2.96, 10.52, 49.99], [-7.28, 6.3, 48.47], [-4.4, 9.11, 48.47], [-2.96, 7.7, 46.93], [-5.84, 10.51, 46.93], [-4.4, 0.69, 45.4], [-7.28, 9.11, 45.4], [-5.84, 7.7, 43.87], [-2.96, 10.51, 43.87], [-7.28, 0.69, 42.33], [-4.4, 9.11, 42.33], [-2.96, 7.7, 40.8], [-5.84, 10.51, 40.8], [-4.4, 6.3, 39.27], [-7.28, 9.11, 39.27], [-5.84, 7.7, 37.74], [-2.96, 10.51, 37.74], [-7.28, 0.69, 36.2], [-4.4, 9.11, 36.2], [-2.98, 7.69, 34.69], [-5.81, 10.54, 34.68], [-4.31, 0.64, 33.14], [-7.4, 9.31, 33.13], [-6.23, 7.49, 31.78], [-2.78, 10.57, 31.58], [-4.49, 9.01, 31.12], [-7.28, 6.3, 53.33], [-3.17, 2.32, 53.09], [-5.63, 4.67, 53.09], [-4.4, 0.69, 51.55], [-7.28, 3.49, 51.51], [-5.84, 2.08, 49.99], [-2.96, 4.91, 49.99], [-7.28, 0.69, 48.47], [-4.4, 3.5, 48.47], [-2.96, 2.09, 46.93], [-5.84, 4.9, 46.93], [-4.4, 6.3, 45.4], [-7.28, 3.5, 45.4], [-5.84, 2.09, 43.87], [-2.96, 4.9, 43.87], [-7.28, 6.3, 42.33], [-4.4, 3.5, 42.33], [-2.96, 2.09, 40.8], [-5.84, 4.9, 40.8], [-4.4, 0.69, 39.27], [-7.28, 3.5, 39.27], [-5.84, 2.09, 37.74], [-2.96, 4.9, 37.74], [-7.28, 6.3, 36.2], [-4.4, 3.5, 36.2], [-2.94, 2.15, 34.65], [-5.9, 4.8, 34.66], [-4.52, 6.35, 33.24], [-7.25, 3.32, 33.09], [-5.93, 1.83, 31.47], [-2.8, 5.26, 31.57], [-4.34, 3.52, 31.3]], "largest_force_eV_per_A": 0.058}, "notes_on_the_results": {"warnings": ["CdS's bare levels, and so the dipole, are those of its partly filled plane, and may be far from a real surface's. So may the line-up, where the crystals hardly bond.", "The joined cell has rearranged, moving an atom of Cd in CdS by 1.2 Å, and another search could end elsewhere.", "Alone, the slab of CdS has rearranged, moving an atom of Cd by 1.3 Å, much as in the joined cell. Its bare levels are that slab's, and the work is measured against it."]}, "run_times": ["structure search with the learned potential PET-MAD and D3 (248 atoms): 612 s on 16 vCPUs (AMD EPYC).", "r²SCAN+rVV10 potentials and edges of a bulk crystal in our DFT code, 2 runs (2 to 20 atoms): 6 to 13 s each on 16 vCPUs (AMD EPYC, Intel Xeon).", "HSE06 band edges of a bulk crystal in our DFT code, 2 runs (2 to 20 atoms): 7 to 18 s each on 16 vCPUs (AMD EPYC, Intel Xeon).", "r²SCAN+rVV10 relaxation of a slab in our DFT code, 5 runs (120 to 248 atoms): 78 to 1,032 s each on 16 vCPUs (AMD EPYC, Intel Xeon).", "r²SCAN+rVV10 single point of a slab in our DFT code, 5 runs (120 to 248 atoms): 85 to 558 s each on 16 vCPUs (AMD EPYC, Intel Xeon)."]}